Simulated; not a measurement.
{"property": "ideal tensile strength", "host": "Ti", "host_structure": "hcp", "load": "tension along [1 0 -1 0]", "series": ["Ideal strengths of hcp Ti", "The ideal strength of hcp crystals in tension along [1 0 -1 0]"], "definition": "The crystal is stretched along [1 0 -1 0], which is z, with its atoms and the other five stresses relaxed. The x axis is along [-1 2 -1 0]. The ideal strength is the first peak of the true stress against the engineering strain, along a path that keeps the cell's periodicity and the symmetry that the load leaves. It is an upper bound for a crystal with no defects, and real ones usually fail far below it.", "method": "r²SCAN, PBEsol and RPBE each relaxed the crystal and followed its own path, in VASP 6.6.1 (a patched build), in a cell of 2 atoms with 12,288 k-points and Methfessel–Paxton smearing of 0.16 eV. All values are from plane waves to 600 eV and the PAW dataset Ti_sv_GW. Stresses were corrected for the basis's Pulay stress. An optimiser of ours relaxed whatever the load's symmetry leaves free, until what was left should change the stress by about 1% or 0.02 GPa, though a point, even the peak, can be some 6% high where the crystal is about to give way. The highest point was then nudged, within that symmetry, and relaxed again more tightly. A fall of under 2% or 0.12 GPa isn't counted as a peak. The peak is the highest calculated point, so its strain can be off by half a step, and its stress can be about 2% low. The runs had no spin. There is no spin–orbit coupling, zero-point motion or temperature.", "known_errors": "On the cases calculated so far, the main method missed its check against published measurements, most of them taken from abstracts or at second hand: the limit in tension should be at least the strength of the best whiskers, nanowires and sheets, and was 2.4 times that at the median of 31 axes. But it was over 10% below in 5, mostly fcc metals along [1 1 0], whose measurements are themselves doubtful. Over all, the order was right in 84% of the pairs whose measurements differ by over 30%. In a sample of cases, a finer k-mesh with less smearing moved most peaks by under 1%, but several metals' by up to 7%. Where a curve pauses, the mesh can also decide whether that pause counts as the first peak, and so change the value severalfold. Single points in a second code, our DFT code, on the same structures gave most peak stresses within 2%, and all over 1 GPa within 6%. A metal's first slope is less certain than its peak. ", "doubts": ["Some of these results are doubtful; see the notes after them."], "peak_stress_GPa": {"r2SCAN": 12.4, "PBEsol": 11.9, "RPBE": 11.2}, "agreement": "The methods span 1.2 GPa, or 10% of their mean size.", "strain_at_the_peak_percent": {"r2SCAN": 20.0, "PBEsol": 20.0, "RPBE": 20.0}, "how_the_path_ends": {"r2SCAN, PBEsol and RPBE": "The stress passes through a smooth peak."}, "earlier_instability": "Whether a distortion that the path forbids sets in earlier wasn't tested.", "peak_stress_over_modulus_under_this_load_r2SCAN": 0.088, "unstrained_crystal": {"space_group": "P6_3/mmc (194)", "conventional_cell_to_which_the_indices_refer": {"r2SCAN": {"a_ang": 2.936, "c_ang": 4.638, "gamma": 120.0}, "PBEsol": {"a_ang": 2.902, "c_ang": 4.59, "gamma": 120.0}, "RPBE": {"a_ang": 2.966, "c_ang": 4.694, "gamma": 120.0}}, "modulus_under_this_load_from_the_elastic_constants_r2SCAN_GPa": 140, "the_same_from_a_parabola_through_the_path's_first_three_points_r2SCAN_GPa": 138, "structure_r2SCAN": {"cell_ang": [[-1.468, 0.0, 2.543], [2.936, 0.0, 0.0], [0.0, 4.638, 0.0]], "atoms_ang": ["Ti 1.468 1.159 0.848", "Ti 0.000 3.478 1.695"]}}, "path_r2SCAN": {"columns": ["strain_percent", "stress_GPa", "energy_meV_per_atom", "volume_change_percent", "strain_along_x_percent", "strain_along_y_percent", "the_Ti–Ti_bond_that_stretches_most_ang"], "rows": ["0.0 | 0.0 | 0.0 | 0.0 | 0.0 | 0.0 | 2.936", "1.0 | 1.34 | 0.8 | 0.4 | -0.4 | -0.3 | 2.955", "2.5 | 3.24 | 4.5 | 0.9 | -0.8 | -0.7 | 2.985", "5.0 | 5.93 | 16.8 | 1.7 | -1.6 | -1.5 | 3.035", "7.5 | 8.28 | 35.4 | 2.5 | -2.2 | -2.5 | 3.087", "10.0 | 9.82 | 58.6 | 3.1 | -2.6 | -3.9 | 3.141", "12.5 | 10.7 | 84.2 | 3.4 | -2.7 | -5.5 | 3.197", "15.0 | 11.4 | 111.4 | 3.8 | -2.7 | -7.2 | 3.254", "17.5 | 12.0 | 139.8 | 4.2 | -2.6 | -9.0 | 3.312", "20.0 | 12.4 | 169.0 | 4.5 | -2.5 | -10.6 | 3.37", "22.5 | 12.1 | 197.7 | 4.7 | -2.4 | -12.4 | 3.428", "25.0 | 11.5 | 224.8 | 4.6 | -2.4 | -14.3 | 3.486"]}, "path_PBEsol_strain_percent_and_stress_GPa": "0.0 0.01; 1.0 1.2; 2.5 2.91; 5.0 5.43; 7.5 7.4; 10.0 8.44; 12.5 9.47; 15.0 10.6; 17.5 11.4; 20.0 11.9; 22.5 11.7; 25.0 11.4", "path_RPBE_strain_percent_and_stress_GPa": "0.0 -0.01; 1.0 1.18; 2.5 2.86; 5.0 5.31; 7.5 7.29; 10.0 8.47; 12.5 9.31; 15.0 10.2; 17.5 10.9; 20.0 11.2; 22.5 11.2; 25.0 10.7", "at_the_highest_stress_r2SCAN": {"space_group": "Cmcm (63)", "stresses_xx_yy_zz_yz_xz_xy_GPa_tension_positive": [0.01, 0.0, 12.4, 0.0, 0.0, 0.0], "bonds_in_the_cell_with_their_lengths_unstrained_and_here_ang": ["4 Ti–Ti: 2.94 to 3.37", "4 Ti–Ti: 2.87 to 2.81", "2 Ti–Ti: 2.94 to 2.86", "2 Ti–Ti: 2.87 to 2.75"], "structure": {"cell_ang": [[-1.431, 0.0, 3.051], [2.862, 0.0, 0.0], [0.0, 4.144, 0.0]], "atoms_ang": ["Ti 1.431 1.036 0.905", "Ti 0.000 3.108 2.146"]}}, "notes_on_the_results": {"doubts": ["In r²SCAN this structure is unstable, or nearly so, even with no load: its lowest phonon is 0.85i THz at q = (0.667, -0.333, 0.5), and its stiffness's least eigenvalue 52 GPa. So the values are those of a crystal that may distort only as far as its cell and symmetry allow.", "At the highest stress, r²SCAN has a state with moments of up to 0.14 μB that is 0.9 meV an atom lower. On the same structure its stress is about 11.7 GPa, against 12.4 without spin.", "Ti's strength depends on the smearing. In a test of one shear in PBEsol, raising that from 0.2 to 0.35 eV lowered the peak by 8%.", "Real hcp Ti is stable, but its calculated phonon at H is slightly imaginary. "]}, "run_times": ["r²SCAN relaxation of the crystal, in VASP (2 atoms): 612 s on 16 vCPUs (AMD EPYC).", "r²SCAN relaxations along the path, in VASP, 3 runs (2 atoms): 1,287 to 1,558 s each on 16 vCPUs (AMD EPYC, Intel Xeon).", "r²SCAN single point at the peak, and a trial of moments, in VASP (2 atoms): 1,579 s on 16 vCPUs (AMD EPYC).", "r²SCAN phonons and stiffness of the unstrained crystal, in VASP (36 atoms): 7,908 s on 32 vCPUs (AMD EPYC).", "PBEsol relaxation of the crystal, in VASP (2 atoms): 144 s on 16 vCPUs (AMD EPYC).", "PBEsol relaxations along the path, in VASP, 2 runs (2 atoms): 316 to 1,280 s each on 16 vCPUs (AMD EPYC, Intel Xeon).", "RPBE relaxation of the crystal, in VASP (2 atoms): 90 s on 16 vCPUs (AMD EPYC).", "RPBE relaxations along the path, in VASP, 2 runs (2 atoms): 480 to 1,322 s each on 16 vCPUs (AMD EPYC)."]}